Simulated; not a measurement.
{"formula": "TiVAt6", "space_group": "P-31m", "property": "effective masses", "method": {"name": "r²SCAN+rVV10 without spin–orbit coupling or phonons, as the bare bands' conductivity masses, averaged over each edge's carriers at 300 K", "program": "The DFT code and BoltzTraP2 26.3.1", "known_error": "We have no test on magnets, whose masses depend strongly on the functional."}, "notes": ["A carrier's mass is the harmonic mean over directions.", "The distance to the next band is the least at one k-point, among the states within 0.1 eV of the edge.", "The moments are held in their order, which a real crystal may have lost at 300 K. Another order, even of nearly the same energy, can halve or double a heavy mass.", "The remaining notes are on the crystal's structure and ground state.", "Nearly all the compounds of At from which the hull is built are copies of like elements' compounds, so a missing competing phase is likelier than usual.", "Spin–orbit coupling, left out unless a result names it, is strong in At. In our r²SCAN tests it raised four astatides' formation energies by 0.2 eV per At atom, lowered KAtF₄'s by as much, and narrowed the astatides' gaps by up to 0.9 eV.", "Without a U, the gap in r²SCAN+rVV10 of a compound with moments on an open d shell can be several times too narrow.", "With spin–orbit coupling a gap in r²SCAN+rVV10 is usually too narrow, so it needn't be nearer the real one than the gap without.", "r²SCAN+rVV10 can choose the wrong magnetic order, or give one to a crystal that really has none."], "caution": "Some of these results are doubtful; see the notes after them.", "structure": {"cell": {"a": 7.26, "c": 6.689}, "sites": [["Ti", "1a", 0, 0, 0], ["V", "1b", 0, 0, 0.5], ["At", "6k", 0.3213, 0, 0.2473]], "relaxed_in": "r²SCAN+rVV10", "starting_structure": "a guess, made by putting other elements into another crystal's structure, with its cell estimated from like compounds, by learned potentials and a fit to DFT's volumes"}, "values": {"electron_mass_mₑ": 1.9, "electron_masses_by_direction_mₑ": {"in the ab plane": 2.1, "along c": 1.6}, "electron_density_of_states_mass_mₑ": 1.5, "effective_density_of_conduction_states_at_300_K_per_cm3": 4.7e+19, "distance_to_the_next_conduction_band_of_its_spin_eV": 0.05, "hole_mass_mₑ": 1.7, "hole_masses_by_direction_mₑ": {"in the ab plane": 8.4, "along c": 0.65}, "hole_density_of_states_mass_mₑ": 6.9, "effective_density_of_valence_states_at_300_K_per_cm3": 4.5e+20, "distance_to_the_next_valence_band_of_its_spin_eV": 0.0}, "ground_state": {"method": "r²SCAN+rVV10", "program": "dft", "energy_above_hull_meV_per_atom": 0, "magnetic_order": "antiferromagnetic"}, "notes_on_the_results": {"notes": ["Spin–orbit coupling, which is left out, takes much of r²SCAN+rVV10's gap, so the real masses may be far from these, and even several times lighter.", "The gap of these bands, 0.57 eV, is well under HSE06's, 1.20, but HSE06 can overstate the gaps of such compounds, so either may be the nearer.", "The real crystal may be a metal, without these band edges.", "The magnetic cell is twice as large as the crystal's primitive cell. That folds the bands, so the next band can be the same one, brought from another wavevector."]}, "run_times": {"this_property": ["r²SCAN+rVV10 single point with band energies, 7 runs (16 atoms, 75 k-points, spin-polarised): from 73 s (bands at 1 k-point) to 7.7 min (bands at 254 k-points) on 16 vCPUs (Intel Xeon), summing to 31 min.", "BoltzTraP2, band interpolation and Boltzmann transport (16 atoms, 26 bands, 440 irreducible k-points): 19 s on 4 vCPUs (AMD EPYC).", "Together these used 8.3 vCPU-hours."]}}